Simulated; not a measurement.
{"formula": "Ag3SbF12", "space_group": "P-1", "property": "a calculation that gave no result", "of": {"calculation": "a fit to the energies of spin orders", "settings": {"transition": "Curie"}}, "method": {"name": "a fit to the energies of spin orders, for the crystal as relaxed in r²SCAN", "program": "The DFT code for the ground state"}, "notes": ["Those differ slightly, which adds to the error of any difference between the runs, and can by itself fail a check.", "The remaining notes are on the crystal's structure and ground state.", "r²SCAN can choose the wrong magnetic order, or give one to a crystal that really has none."], "caution": "The crystal's structure or ground state is in some doubt; see the notes after the results.", "structure": {"cell": {"a": 5.321, "b": 5.751, "c": 7.857, "alpha": 80.23, "beta": 84.71, "gamma": 87.17}, "sites": [["Ag", "1a", 0, 0, 0], ["Ag", "1b", 0, 0, 0.5], ["Ag", "1e", 0.5, 0.5, 0], ["Sb", "1h", 0.5, 0.5, 0.5], ["F", "2i", 0.1045, 0.0048, 0.7432], ["F", "2i", 0.186, 0.6654, 0.0718], ["F", "2i", 0.2332, 0.3583, 0.414], ["F", "2i", 0.336, 0.2019, 0.0571], ["F", "2i", 0.2991, 0.5129, 0.708], ["F", "2i", 0.3686, 0.8062, 0.4087]], "relaxed_in": "r²SCAN", "starting_structure": "a guess, made by putting other elements into another crystal's structure, and relaxing or resizing it with learned potentials"}, "ground_state": {"method": "r²SCAN", "program": "dft", "energy_above_hull_meV_per_atom": 2, "magnetic_order": "ferrimagnetic"}, "notes_on_the_results": {"notes": ["The calculation in r²SCAN gave no ordering temperature. The couplings were to be fitted to the energies of collinear orders. 14 runs were made, in cells of up to 32 atoms, of which 10 are left out, for moments that changed their sizes or directions. The k-meshes have 40 to 80 points. That leaves too few to fix the couplings, so there are no values. Spins that turn over or change size with their order don't follow a Heisenberg model.", "The remaining notes are on the crystal's structure and ground state.", "Its opposed Ag moments are equal, as in an antiferromagnet, and it counts as ferrimagnetic only because no symmetry relates their sites.", "Without a U, the gap in r²SCAN of a compound with moments on an open d shell can be several times too narrow."]}, "run_times": {"this_calculation": ["r²SCAN single point, 4 runs (spin-polarised): from 14 s (16 atoms, 80 k-points) to 30 s (32 atoms, 48 k-points) on 16 vCPUs (AMD EPYC), summing to 89 s.", "r²SCAN single point, 17 runs (spin-polarised): from 32 s (16 atoms, 80 k-points) to 12 min (32 atoms, 48 k-points) on 16 vCPUs (AMD EPYC), summing to 67 min.", "Together these used 18 vCPU-hours."]}}